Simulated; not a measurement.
{"reaction": "Ru(CO)4 + H2S → RuH(SH)(CO)4", "what": "Oxidative addition in the gas: the metal inserts into the S–H bond of H2S.", "about": "One reaction of two uncharged molecules in the gas. The first is a precursor for atomic layer or chemical vapour deposition, a fragment of one or the product of its earlier exchanges, and the other a co-reactant, etchant, by-product or radical that it may meet. Such reactions run where doses overlap, and are only analogues of those on a surface. The reaction was listed by rule, so the same pair may react faster in another way, and its molecules may never have been made. Each is taken as a monomer, though some, such as BH3 and many of Al's, dimerise. Formulas show which atoms are joined, and no multiple bonds.", "method": {"program": "PySCF 2.15.1, in Gaussian basis sets with density fitting. Elements beyond Kr have scalar-relativistic core potentials, and lighter ones no relativity.", "search": "The learned potential OrbMol-v2 searched each molecule's shapes, conformers and spins. It sought the path from random guesses with the bonds half made, and by drawing the free molecules together, and followed each saddle down on both sides. Isomers of one complex are taken to interconvert freely.", "structures": "The lowest few forms of each molecule and the lowest path's saddles were relaxed in ωB97X-D3(BJ), in def2-TZVP with def2-SVP on C and H. So were that path's intermediates, and the reactants' complex and the deepest one where the potential binds them by over 34 kJ/mol, in one whole spin. That functional also gave the harmonic vibrations (by finite differences), the dipoles, the Mayer bond orders and the Hirshfeld charges, whose free atoms are spherical, spin-restricted Hartree–Fock ones.", "energies": "Single points on those structures in def2-TZVPD, with no counterpoise correction. ωB97M-V is the main method, and each molecule has the spin that is lowest in it. Open shells are unrestricted, and so is a singlet saddle, pair's complex or molecule with a partly filled d shell, where ωB97X-D3(BJ) finds that lower. Those states were tested for stability only in that functional, from which the others start. The d⁰ molecules of Cr, Ru and Os were tested too, unless a doubt says otherwise, but are taken as open shells only where all four functionals prefer that by 8 kJ/mol or more, since exact exchange favours it. Other singlet molecules are restricted and untested. r²SCAN has no exact exchange, and usually puts barriers too low. Spin–orbit coupling is left out, but for the levels of free O, OH and halogen atoms, which are from separate first-order PBE0 runs in our DFT code.", "CCSD(T)": "On restricted Hartree–Fock orbitals with a frozen core, in def2-TZVPP, plus MP2's change on going to def2-QZVPP. It isn't extrapolated to a complete basis. Transition metals' outer s and p shells, and the d shells of Ga to Br and In to I, are correlated in these valence bases with no counterpoise correction, which overbinds their saddles and complexes (by up to 26 kJ/mol, or 39%, in a few tests in MP2).", "thermal_terms": "Ideal gases at 1 bar, of rigid rotors with unscaled harmonic vibrations, each in one conformer. The entropy of modes under about 100 cm⁻¹ is damped by Grimme's formula. All the methods share these terms.", "rates": "Transition-state theory from the free reactants over each saddle, with Eckart's tunnelling. That is in series with their meeting, as hard spheres 5 Å across, and with the products' parting, by detailed balance with such a meeting (or for a single product, with its falling apart at kT/h). They're forward rates, in the limit of high pressure, with any complex in a steady state. An error of 10 kJ/mol changes one eightfold at 300 °C. The shared entropies' error can be tenfold too, and isn't in the spread."}, "known_errors": ["Against measurements on small molecules, ωB97M-V missed three of our five marks. Its reaction enthalpies are off by 7 kJ/mol on average (8%) in 27 cases with no transition metal, which passed, and by 20 (24%) in 14 with one, which missed. Its 16 rates of abstraction are off threefold on average, which passed. Its 12 other rates are off twentyfold, and their changes between like cases by 106%, which missed. The worst are its only two of transition metals: Ti(NMe2)4 with NH3 is ten million times too slow, for no known reason, and Fe(CO)4 with H2, which changes spin, 20,000 times too fast. Its 20 activation energies are off by 7 kJ/mol (42%), which missed. In that order CCSD(T), which lacks that Ti case, is off by 6%, 16%, elevenfold, eightfold and 21%. Four more cases have no calculated rate. Nearly all the rates are of silanes and germanes, and none is of Mo, W, Ru, Rh or Ir, nor of an exchange between centres, a silylation, an addition to an oxo or a transfer of O.", "In 47 random cases with a rate, most of them small, a separate search from other random starts gave one over ten times higher in 1 (2%), by 300,000 times, and over ten times lower in 2.", "DFT refines only the potential's lowest saddle for a stage, unless that fails. "], "molecules": {"Ru(CO)4": {"spin": "singlet", "charges_e": ["Ru +0.13"], "dipole_D": 1.3, "symmetry_number": 2}, "H2S": {"spin": "singlet", "reacting_bonds": ["S–H 1.34 Å, order 0.99"], "charges_e": ["S -0.13"], "dipole_D": 1.16, "symmetry_number": 2}, "RuH(SH)(CO)4": {"spin": "singlet", "reacting_bonds": ["Ru–S 2.43 Å, order 0.90", "Ru–H 1.62 Å, order 0.84"], "charges_e": ["Ru +0.23"], "dipole_D": 2.88, "symmetry_number": 1}}, "the_parted_bond_in_the_product": "S–H 2.86 Å, order 0.00", "reaction_enthalpy_at_298_K_kJ_mol": {"ωB97M-V": -129.6, "PW6B95-D3(BJ)": -103.8, "PBE0-D3(BJ)": -112.3, "r²SCAN-D4": -113.1, "CCSD(T)": -120.2, "range": "25.8 kJ/mol, 22% of their mean size", "signs": "agree"}, "of_which_zero_point_kJ_mol": 10.0, "reaction_entropy_at_298_K_J_mol_K": -156.4, "ωB97M-V_reaction_free_energy_at_1_bar_kJ_mol": {"100 °C": -71.2, "200 °C": -55.5, "300 °C": -40.1, "400 °C": -24.9}, "paths": [{"whole_spin": "singlet", "tries": 192, "path": "The lowest found. A lower one may exist.", "stages": [{"saddle_between": "the reactants' complex and the product, by descents in DFT", "imaginary_mode_cm-1": "598i", "enthalpy_over_the_free_reactants_at_298_K_kJ_mol": {"ωB97M-V": -32.7, "PW6B95-D3(BJ)": -19.7, "PBE0-D3(BJ)": -33.2, "r²SCAN-D4": -39.0, "CCSD(T)": -31.4, "range": "19.3 kJ/mol, 62% of their mean size", "signs": "agree"}, "of_which_zero_point_kJ_mol": 1.9, "entropy_at_298_K_J_mol_K": -149.2, "parting": ["S–H 1.59 Å, order 0.49"], "forming": ["Ru–S 2.52 Å, order 0.62", "Ru–H 1.75 Å, order 0.46"], "charge_on_the_first_reactants_atoms_e": 0.08, "structure_Å": "Ru 0.00 0.00 0.00; C 1.05 0.87 1.40; O 1.66 1.35 2.23; C 1.46 0.21 -1.20; O 2.33 0.37 -1.93; C -0.95 -1.05 -1.33; O -1.51 -1.70 -2.08; C -1.29 1.49 -0.11; O -1.98 2.39 -0.23; S -0.83 -1.61 1.76; H 0.46 -1.47 0.84; H -1.17 -2.68 1.03"}], "lowest_complexes_found": [{"what": "the reactants' complex", "enthalpy_over_the_free_reactants_at_298_K_kJ_mol": {"ωB97M-V": -68.7, "PW6B95-D3(BJ)": -58.0, "PBE0-D3(BJ)": -72.4, "r²SCAN-D4": -70.6, "range": "14.4 kJ/mol, 21% of their mean size", "signs": "agree"}, "entropy_at_298_K_J_mol_K": -148.0, "parting": ["S–H 1.34 Å, order 0.95"], "forming": ["Ru–S 2.43 Å, order 0.65", "Ru–H 3.13 Å, order 0.00"], "charge_on_the_first_reactants_atoms_e": -0.16}]}], "rates": {"°C": [100, 200, 300, 400], "log10_rate_constant_cm3_per_molecule_and_s": {"ωB97M-V": [-9.8, -10.5, -10.9, -11.2], "PW6B95-D3(BJ)": [-11.5, -11.9, -12.1, -12.2], "PBE0-D3(BJ)": [-9.8, -10.4, -10.9, -11.2], "r²SCAN-D4": [-9.5, -9.9, -10.4, -10.8], "CCSD(T)": [-10.0, -10.6, -11.1, -11.3], "range": [2.0, 2.0, 1.7, 1.4]}, "ωB97M-V_log10_chance_per_collision": [-0.5, -1.1, -1.6, -2.0], "ωB97M-V_limited_at_300_°C_by": "a saddle", "ωB97M-V_tunnelling_factor_at_the_highest_saddle": [1.0, 1.0, 1.0, 1.0]}, "doubts": ["A single product has to lose its energy in collisions, so at a reactor's low pressure the rate can be far lower, or the product may fall apart in another way.", "Some of these results are doubtful; see the notes after them."], "notes_on_the_results": {"doubts": ["Its highest saddle lies below the free reactants in electronic energy, where transition-state theory overstates the rate. No barrier was sought on the way into the complex before it."]}, "run_times": ["search over shapes, conformers and spins, with the learned potential OrbMol-v2, 3 runs (3 to 12 atoms): 6 to 70 s each on 4 vCPUs (AMD EPYC, Intel Xeon).", "ωB97X-D3(BJ) relaxations and vibrations, and single points in four functionals, in PySCF, 2 runs (9 to 12 atoms): 677 to 2,622 s each on 8 vCPUs (AMD EPYC).", "ωB97X-D3(BJ) relaxations and vibrations, and single points in four functionals, in PySCF (3 atoms): 7 s on 4 vCPUs (Intel Xeon).", "search for a reaction's path, with the learned potential OrbMol-v2, 2 runs (12 atoms): 240 to 604 s each on 16 vCPUs (AMD EPYC).", "ωB97X-D3(BJ) saddle search and vibrations, and single points in four functionals, in PySCF (12 atoms): 2,386 s on 8 vCPUs (AMD EPYC).", "ωB97X-D3(BJ) relaxation of a complex, its vibrations, and single points in four functionals, in PySCF (12 atoms): 1,650 s on 8 vCPUs (AMD EPYC).", "CCSD(T) in a triple-zeta basis, and MP2 in that and a quadruple-zeta one, in PySCF, 2 runs (12 atoms): 3,955 to 6,270 s each on 32 vCPUs (AMD EPYC).", "CCSD(T) in a triple-zeta basis, and MP2 in that and a quadruple-zeta one, in PySCF (9 atoms): 1,792 s on 16 vCPUs (AMD EPYC).", "CCSD(T) in a triple-zeta basis, and MP2 in that and a quadruple-zeta one, in PySCF (3 atoms): 4 s on 4 vCPUs (AMD EPYC)."]}